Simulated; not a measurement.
{"formula": "La2PtGa10", "space_group": "I4/mmm", "property": "plasma frequency and Fermi velocity", "method": {"name": "r²SCAN", "program": "The DFT code and BoltzTraP2 26.3.1", "known_error": "In our tests on 28 metals, its plasma frequencies missed the measured ones by 13% in the median and were mostly too high, most of all in the magnets Fe and FeSn, at 1.7 and 2.6 times the measured."}, "notes": ["BoltzTraP2 interpolated the bands from 3553 irreducible k-points. The sums over the Fermi surface are at 300 K, without spin–orbit coupling. The plasma frequency is Drude's, unscreened. All electrons are taken to have one mean free path λ, which isn't calculated. Correlations that make electrons heavier are left out."], "structure": {"cell": {"a": 4.411, "c": 26.149}, "sites": [["La", "4e", 0, 0, 0.1443], ["Pt", "2a", 0, 0, 0], ["Ga", "4d", 0, 0.5, 0.25], ["Ga", "4e", 0, 0, 0.3023], ["Ga", "4e", 0, 0, 0.3955], ["Ga", "8g", 0, 0.5, 0.0512]], "relaxed_in": "r²SCAN", "starting_structure": "a guess, made by putting other elements into another crystal's structure, and relaxing or resizing it with learned potentials"}, "values": {"plasma_frequency_eV": 3.37, "rms_fermi_velocity_1e5_m_per_s": 6.23, "resistivity_times_mean_free_path_1e-16_ohm_m2": 30.5, "lowest_plasma_frequency_eV": 2.33, "highest_plasma_frequency_eV": 3.78, "resistivity_times_mean_free_path_along_best_axis_1e-16_ohm_m2": 25.3, "resistivity_times_mean_free_path_along_worst_axis_1e-16_ohm_m2": 51.6}, "ground_state": {"method": "r²SCAN", "program": "dft", "energy_above_hull_meV_per_atom": 0, "magnetic_order": "none"}, "notes_on_the_results": {"notes": ["The plasma frequency is 3.78 eV in the ab plane and 2.33 along c, with a root mean square of 3.37. On their own k-mesh, these sums have 0.22 states per eV and atom at the Fermi level.", "The resistivity times λ is 25.3 × 10⁻¹⁶ Ω m² in the ab plane and 51.6 along c, with a harmonic mean of 30.5."]}, "run_times": {"this_property": ["r²SCAN single point with band energies, 12 runs (13 atoms, 243 k-points): from 8 s (bands at 40 k-points) to 81 s (bands at 1,776 k-points) on 16 vCPUs (AMD EPYC), summing to 7.5 min.", "BoltzTraP2, band interpolation and Boltzmann transport, 5 runs (13 atoms, 6 bands): from 3 s (40 irreducible k-points) to 13 s (1,380 irreducible k-points) on 4 vCPUs (Intel Xeon), summing to 31 s.", "BoltzTraP2, band interpolation and Boltzmann transport (13 atoms, 6 bands, 3,553 irreducible k-points): 70 s on 32 vCPUs (AMD EPYC).", "Together these used 2.7 vCPU-hours."]}}